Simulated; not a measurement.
{"material": "I4₁/a HfGeO₄(001) on P4₁2₁2 TeO₂(100)", "family": "junctions of semiconductors and insulators", "design": {"substrate": "TeO2", "film": "HfGeO4", "fit": 1}, "method": "One abrupt interface between two stoichiometric slabs in vacuum, at 0 K, with the film strained to the substrate. Indices are on the axes of each space group's standard setting. Each crystal was relaxed beforehand in r²SCAN+rVV10 in VASP. The learned potential PET-MAD ranked its faces and endings, and with D3 chose the arrangement, and but for magnetic metals and some other magnets set the film's thinning and inner displacements and each slab's far face, which DFT holds as they are. r²SCAN+rVV10 in our DFT code (PAW, 480 eV, dipole correction) relaxed up to 6 Å on each side of the interface, and the same atoms of each slab alone, for up to three pairs of endings. The values are those of the pair with the highest work of separation less the cost of its two cuts, which is the potential's less what the bare slabs gain in DFT. Band edges are those of the unstrained bulk crystals in HSE06, plus any spin–orbit shift from r²SCAN in VASP, lined up by the atoms' potentials in each slab's middle, and followed to the interface along any field there.", "check_against_measurements": {"summary": "The valence offsets were compared with published measurements on 103 pairs, whatever face was measured, and the conduction offsets on 40, many of them derived from measured gaps. They were 0.91 and 0.93 eV off (root mean square). Half of the valence offsets were within 0.38 eV, but 19 missed by over 1 eV, and the worst by 3.9 eV. Sorted afterwards, those with a face that is said to be made neutral by a partly filled plane, or with a warning of a field, did no better than predicting no change, and those with a gap of over 6 eV were about 1.2 eV off. The work and the dipole are unchecked. About a fifth of the library was added after this comparison: most of its magnets, ordered alloys and semimetals, every crystal of over 24 atoms, and those with Pr, Nd or a noble gas.", "properties": {"valence offset": {"bar": "missed, with a mean error in a change of 0.92 eV, against a bar of 0.35 and 1.76 for predicting no change", "least_change_taken_as_resolved": "0.95 eV"}, "conduction offset": {"bar": "missed, with a mean error in a change of 0.70 eV, against a bar of 0.35 and 1.42 for predicting no change", "least_change_taken_as_resolved": "0.95 eV"}}}, "known_limit": "Our DFT code often warns that a k-mesh, which is shifted off Γ, lacks the crystal's symmetry. For 107 bulk crystals with that warning, the HSE06 gaps were within 0.1 eV of VASP's. Its effect on the slabs is untested.", "warnings": ["Nothing tests how far the two crystals would react in time, or whether this interface could be grown. Other faces, endings or oxygen contents can give very different values."], "caution": "Some of these results are doubtful; see the notes after them.", "substrate": {"formula": "TeO2", "space_group": "P4_12_12", "lattice_lengths_A": [4.776, 4.776, 7.6], "face": "(100)", "cells_in_the_ending": 1, "outer_planes_before_relaxing": "Te, O at 0.5 Å, O₂ at 1.1 Å, O at 1.6 Å (the cut goes through a plane of Te₂, and leaves it partly filled, with Te)", "on_the_relaxed_bare_face": "each element's outermost atom lies at a depth of 0.0 Å for Te and 0.2 Å for O", "hse06_gap_eV": 4.13, "r2scan_rvv10_gap_without_spin_orbit_coupling_eV": 3.46, "spin_orbit_coupling_included": true, "bare_ionisation_energy_eV": 6.53, "bare_electron_affinity_eV": 2.41}, "film": {"formula": "HfGeO4", "space_group": "I4_1/a", "lattice_lengths_A": [4.846, 4.846, 10.453], "face": "(001)", "cells_in_the_ending": 1, "outer_planes_before_relaxing": "O₂, HfGe at 0.9 Å, O₂ at 1.7 Å, O₂ at 2.6 Å", "on_the_relaxed_bare_face": "each element's outermost atom lies at a depth of 0.0 Å for O, 0.7 Å for Ge and 0.9 Å for Hf", "note": "The lattice lengths are the unstrained crystal's, and the bare levels the strained film's.", "hse06_gap_eV": 6.24, "r2scan_rvv10_gap_without_spin_orbit_coupling_eV": 5.04, "spin_orbit_coupling_included": true, "bare_ionisation_energy_eV": 8.92, "bare_electron_affinity_eV": 2.67}, "fit": "3 cells of HfGeO₄(001) on 2 of TeO₂(100), with [100] along [010], in 72.6 Å² and 222 atoms; the film is strained by +4.6% and −1.4% in the plane and −1.0% along its normal", "values": {"valence_offset_eV": -1.45, "conduction_offset_eV": 0.66, "work_of_separation_J_per_m2": 0.7, "shortest_distance_across_A": 2.1, "interface_dipole_eV": 0.93, "alignment": "straddling (type I), with the lower conduction edge in TeO₂ and the higher valence edge in TeO₂"}, "standard_errors": {}, "definitions": {"valence_offset_eV": "The film's valence edge less the substrate's.", "conduction_offset_eV": "The film's conduction edge less the substrate's.", "work_of_separation_J_per_m2": "The energy to part the interface into two relaxed slabs, with the film still strained.", "shortest_distance_across_A": "The shortest distance between an atom of the substrate and one of the film.", "interface_dipole_eV": "How far joining raises the film's levels against the substrate's, from where a common vacuum level puts them."}, "search": ["the learned potential PET-MAD, with D3's dispersion, relaxed 32 placings, and has a work of separation of 0.66 J/m² for this one", "TeO₂ ends, before relaxing and in one cell of its face, in Te, O at 0.5 Å, O₂ at 1.1 Å, O at 1.6 Å (the cut goes through a plane of Te₂, and leaves it partly filled, with Te)", "HfGeO₄ ends, before relaxing and in one cell of its face, in O₂, HfGe at 0.9 Å, O₂ at 1.7 Å, O₂ at 2.6 Å"], "other_endings": [], "bonding": "shortest distance across 2.10 Å (O–Te, the film's atom first); contacts within 1.17 times their covalent radii and 0.7 Å of both atoms' shortest: O–Te 2.8 per nm² at 2.10–2.33 Å, Hf–O 4.1 per nm² at 2.12–2.29 Å", "structure": {"cell_A": [[4.776, 0.0, 0.0], [0.0, 15.2, 0.0], [0.0, 0.0, 51.2]], "symbols": "Te O O O O Te Te O O O O Te Te O O O O Te Te O O O O Te Te O O O O Te Te O O O O Te Te O O O O Te Te O O O O Te Te O O O O Te Te O O O O Te Te O O O O Te Te O O O O Te Te O O O O Te Te O O O O Te Te O O O O Te Te O O O O Te O O Hf Ge O O O O Hf Ge O O O O Hf Ge O O O O Hf Ge O O O O Hf Ge O O O O Hf Ge O O O O Hf Ge O O O O Hf Ge O O O O Hf Ge O O O O Hf Ge O O O O Hf Ge O O O O Hf Ge O O O O Hf Ge O O O O Hf Ge O O O O Hf Ge O O O O Hf Ge O O O O Hf Ge O O O O Hf Ge O O O O Hf Ge O O O O Hf Ge O O O O Hf Ge O O", "substrate_atoms": 96, "positions_from_the_learned_potential_A": [[4.68, 15.11, 6.86], [3.18, 6.4, 7.04], [1.65, 4.14, 7.83], [4.06, 1.51, 7.6], [0.88, 6.99, 8.42], [2.24, 5.55, 8.82], [2.48, 2.03, 9.07], [3.62, 3.41, 9.66], [0.72, 5.25, 10.25], [3.12, 0.58, 10.16], [1.24, 2.41, 10.72], [0.12, 3.82, 11.32], [4.64, 0.01, 11.48], [3.52, 6.19, 12.03], [1.73, 4.29, 12.58], [4.12, 1.41, 12.66], [1.16, 7.11, 13.16], [2.28, 5.7, 13.71], [2.5, 1.9, 13.92], [3.62, 3.31, 14.47], [0.66, 5.21, 14.97], [3.04, 0.49, 15.05], [1.23, 2.39, 15.55], [0.11, 3.8, 16.09], [4.67, 0.0, 16.31], [3.54, 6.19, 16.86], [1.73, 4.29, 17.36], [4.12, 1.41, 17.44], [1.16, 7.11, 17.93], [2.28, 5.7, 18.48], [2.5, 1.9, 18.7], [3.62, 3.31, 19.25], [0.66, 5.21, 19.75], [3.04, 0.49, 19.82], [1.21, 2.34, 20.31], [0.19, 3.8, 20.94], [4.39, 0.13, 21.52], [3.82, 6.08, 21.59], [1.79, 4.32, 22.03], [3.54, 1.26, 22.84], [1.57, 7.3, 22.24], [2.38, 5.81, 23.17], [2.83, 2.05, 24.56], [4.28, 3.32, 24.48], [0.58, 5.81, 24.03], [3.39, 0.78, 25.78], [1.53, 4.26, 26.15], [4.66, 5.01, 25.6], [4.68, 7.51, 6.86], [3.18, 14.0, 7.04], [1.65, 11.74, 7.83], [4.06, 9.11, 7.6], [0.88, 14.59, 8.42], [2.24, 13.15, 8.82], [2.48, 9.63, 9.07], [3.62, 11.01, 9.66], [0.72, 12.85, 10.25], [3.12, 8.18, 10.16], [1.24, 10.01, 10.72], [0.12, 11.42, 11.32], [4.64, 7.61, 11.48], [3.52, 13.79, 12.03], [1.73, 11.89, 12.58], [4.12, 9.01, 12.66], [1.16, 14.71, 13.16], [2.28, 13.3, 13.71], [2.5, 9.5, 13.92], [3.62, 10.91, 14.47], [0.66, 12.81, 14.97], [3.04, 8.09, 15.05], [1.23, 9.99, 15.55], [0.11, 11.4, 16.09], [4.67, 7.6, 16.31], [3.54, 13.79, 16.86], [1.73, 11.89, 17.36], [4.12, 9.01, 17.44], [1.16, 14.71, 17.93], [2.28, 13.3, 18.48], [2.5, 9.5, 18.7], [3.62, 10.91, 19.25], [0.66, 12.81, 19.75], [3.04, 8.09, 19.82], [1.26, 9.99, 20.36], [0.12, 11.41, 20.9], [0.01, 7.55, 20.89], [3.39, 13.78, 21.78], [1.7, 11.87, 22.21], [4.1, 8.91, 22.05], [0.99, 14.7, 23.0], [2.07, 13.23, 23.47], [2.72, 9.14, 23.45], [4.15, 10.3, 24.03], [0.54, 12.59, 24.61], [3.1, 7.57, 24.34], [1.54, 10.01, 25.86], [0.01, 11.13, 25.72], [1.38, 8.85, 44.34], [3.44, 6.36, 44.34], [0.02, 7.6, 43.37], [2.41, 5.07, 43.65], [1.16, 5.97, 42.72], [3.66, 9.23, 42.72], [3.71, 6.75, 41.69], [1.11, 8.46, 41.69], [0.02, 5.07, 40.93], [2.41, 7.6, 40.84], [3.24, 8.98, 40.05], [1.57, 6.23, 40.05], [3.96, 6.26, 39.15], [0.85, 8.95, 39.15], [2.41, 5.07, 38.28], [0.02, 7.6, 38.32], [3.5, 8.44, 37.44], [1.31, 6.76, 37.44], [1.32, 9.3, 36.55], [3.5, 5.91, 36.56], [2.41, 7.6, 35.72], [0.02, 5.07, 35.67], [0.85, 6.42, 34.84], [3.96, 8.79, 34.84], [1.57, 8.79, 33.98], [3.24, 6.42, 33.97], [0.02, 7.6, 33.1], [2.41, 5.07, 33.14], [1.11, 5.92, 32.27], [3.69, 9.27, 32.26], [3.67, 6.73, 31.32], [1.1, 8.45, 31.34], [0.0, 5.06, 30.58], [2.38, 7.59, 30.45], [3.21, 8.96, 29.67], [1.47, 6.26, 29.66], [3.77, 6.36, 28.6], [0.86, 8.95, 28.69], [2.28, 5.05, 28.0], [4.68, 7.7, 27.82], [3.56, 8.79, 27.03], [1.04, 6.59, 26.99], [1.38, 13.91, 44.34], [3.44, 11.42, 44.34], [0.02, 12.67, 43.37], [2.41, 10.14, 43.65], [1.16, 11.04, 42.72], [3.66, 14.3, 42.72], [3.71, 11.81, 41.69], [1.11, 13.53, 41.69], [0.02, 10.14, 40.93], [2.41, 12.67, 40.84], [3.24, 14.04, 40.05], [1.57, 11.3, 40.05], [3.96, 11.33, 39.15], [0.85, 14.02, 39.15], [2.41, 10.14, 38.28], [0.02, 12.67, 38.32], [3.5, 13.51, 37.44], [1.31, 11.83, 37.44], [1.32, 14.36, 36.55], [3.5, 10.98, 36.56], [2.41, 12.67, 35.72], [0.02, 10.14, 35.67], [0.85, 11.48, 34.84], [3.96, 13.86, 34.84], [1.57, 13.86, 33.98], [3.24, 11.48, 33.97], [0.02, 12.67, 33.1], [2.41, 10.14, 33.14], [1.12, 10.99, 32.27], [3.7, 14.37, 32.24], [3.7, 11.78, 31.39], [1.15, 13.54, 31.33], [4.76, 10.11, 30.54], [2.42, 12.62, 30.51], [3.42, 13.84, 29.64], [1.51, 11.31, 29.72], [3.86, 11.34, 28.74], [0.94, 14.24, 28.73], [2.32, 10.18, 27.93], [4.58, 12.94, 28.19], [3.5, 13.72, 27.06], [1.11, 12.0, 27.27], [1.38, 3.78, 44.34], [3.44, 1.29, 44.34], [0.02, 2.54, 43.37], [2.41, 0.0, 43.65], [1.16, 0.9, 42.72], [3.66, 4.17, 42.72], [3.71, 1.68, 41.69], [1.11, 3.39, 41.69], [0.02, 0.0, 40.93], [2.41, 2.54, 40.84], [3.24, 3.91, 40.05], [1.57, 1.16, 40.05], [3.96, 1.19, 39.15], [0.85, 3.88, 39.15], [2.41, 0.0, 38.28], [0.02, 2.54, 38.32], [3.5, 3.38, 37.44], [1.31, 1.69, 37.44], [1.32, 4.23, 36.55], [3.5, 0.84, 36.56], [2.41, 2.54, 35.72], [0.02, 0.0, 35.67], [0.85, 1.35, 34.84], [3.96, 3.73, 34.84], [1.57, 3.73, 33.98], [3.24, 1.35, 33.97], [0.02, 2.54, 33.1], [2.41, 0.0, 33.14], [1.14, 0.86, 32.25], [3.69, 4.21, 32.27], [3.73, 1.71, 31.34], [1.12, 3.41, 31.4], [0.08, 0.04, 30.54], [2.41, 2.58, 30.52], [3.2, 3.96, 29.71], [1.59, 1.26, 29.67], [3.94, 1.21, 28.73], [0.84, 3.85, 28.83], [2.47, 0.14, 27.78], [0.09, 2.5, 27.91], [3.68, 3.56, 27.13], [1.24, 1.57, 26.99]], "relaxed_positions_A": [[4.68, 15.11, 6.86], [3.18, 6.4, 7.04], [1.65, 4.14, 7.83], [4.06, 1.51, 7.6], [0.88, 6.99, 8.42], [2.24, 5.55, 8.82], [2.48, 2.03, 9.07], [3.62, 3.41, 9.66], [0.72, 5.25, 10.25], [3.12, 0.58, 10.16], [1.24, 2.41, 10.72], [0.12, 3.82, 11.32], [4.64, 0.01, 11.48], [3.52, 6.19, 12.03], [1.73, 4.29, 12.58], [4.12, 1.41, 12.66], [1.16, 7.11, 13.16], [2.28, 5.7, 13.71], [2.5, 1.9, 13.92], [3.62, 3.31, 14.47], [0.66, 5.21, 14.97], [3.04, 0.49, 15.05], [1.23, 2.39, 15.55], [0.11, 3.8, 16.09], [4.67, 0.0, 16.31], [3.54, 6.19, 16.86], [1.73, 4.29, 17.36], [4.12, 1.41, 17.44], [1.16, 7.11, 17.93], [2.28, 5.7, 18.48], [2.5, 1.9, 18.7], [3.62, 3.31, 19.25], [0.66, 5.21, 19.75], [3.04, 0.49, 19.82], [1.21, 2.34, 20.32], [0.18, 3.8, 20.92], [4.42, 0.09, 21.45], [3.81, 6.09, 21.58], [1.8, 4.31, 22.01], [3.64, 1.25, 22.82], [1.55, 7.28, 22.24], [2.38, 5.79, 23.12], [2.82, 2.02, 24.44], [4.26, 3.3, 24.47], [0.57, 5.77, 23.98], [3.32, 0.82, 25.74], [1.45, 4.29, 26.15], [4.61, 5.01, 25.52], [4.68, 7.51, 6.86], [3.18, 14.0, 7.04], [1.65, 11.74, 7.83], [4.06, 9.11, 7.6], [0.88, 14.59, 8.42], [2.24, 13.15, 8.82], [2.48, 9.63, 9.07], [3.62, 11.01, 9.66], [0.72, 12.85, 10.25], [3.12, 8.18, 10.16], [1.24, 10.01, 10.72], [0.12, 11.42, 11.32], [4.64, 7.61, 11.48], [3.52, 13.79, 12.03], [1.73, 11.89, 12.58], [4.12, 9.01, 12.66], [1.16, 14.71, 13.16], [2.28, 13.3, 13.71], [2.5, 9.5, 13.92], [3.62, 10.91, 14.47], [0.66, 12.81, 14.97], [3.04, 8.09, 15.05], [1.23, 9.99, 15.55], [0.11, 11.4, 16.09], [4.67, 7.6, 16.31], [3.54, 13.79, 16.86], [1.73, 11.89, 17.36], [4.12, 9.01, 17.44], [1.16, 14.71, 17.93], [2.28, 13.3, 18.48], [2.5, 9.5, 18.7], [3.62, 10.91, 19.25], [0.66, 12.81, 19.75], [3.04, 8.09, 19.82], [1.24, 9.98, 20.35], [0.11, 11.4, 20.88], [-0.01, 7.54, 20.86], [3.4, 13.77, 21.76], [1.71, 11.86, 22.2], [4.11, 8.89, 22.05], [1.02, 14.69, 22.97], [2.09, 13.22, 23.43], [2.71, 9.13, 23.41], [4.12, 10.28, 24.03], [0.55, 12.58, 24.58], [3.08, 7.58, 24.34], [1.47, 10.02, 25.88], [-0.04, 11.16, 25.68], [1.34, 8.87, 44.31], [3.4, 6.38, 44.32], [-0.02, 7.63, 43.35], [2.37, 5.1, 43.63], [1.12, 6.0, 42.69], [3.62, 9.26, 42.69], [3.67, 6.77, 41.67], [1.07, 8.49, 41.66], [-0.02, 5.1, 40.91], [2.37, 7.63, 40.82], [3.2, 9.0, 40.03], [1.53, 6.26, 40.03], [3.92, 6.29, 39.13], [0.81, 8.98, 39.13], [2.37, 5.1, 38.25], [-0.02, 7.63, 38.3], [3.46, 8.47, 37.42], [1.27, 6.79, 37.42], [1.28, 9.32, 36.53], [3.47, 5.94, 36.53], [2.37, 7.63, 35.7], [-0.02, 5.1, 35.65], [0.81, 6.44, 34.82], [3.92, 8.82, 34.82], [1.53, 8.82, 33.95], [3.2, 6.44, 33.95], [-0.02, 7.63, 33.08], [2.37, 5.1, 33.12], [1.07, 5.95, 32.26], [3.65, 9.3, 32.25], [3.63, 6.76, 31.3], [1.06, 8.47, 31.33], [-0.04, 5.08, 30.55], [2.34, 7.62, 30.42], [3.17, 9.0, 29.66], [1.43, 6.29, 29.65], [3.73, 6.4, 28.57], [0.81, 8.98, 28.69], [2.22, 5.09, 27.95], [4.65, 7.73, 27.78], [3.53, 8.84, 27.01], [1.02, 6.64, 26.97], [1.34, 13.94, 44.31], [3.4, 11.45, 44.32], [-0.02, 12.7, 43.35], [2.37, 10.16, 43.63], [1.12, 11.06, 42.69], [3.62, 14.33, 42.69], [3.67, 11.84, 41.67], [1.07, 13.55, 41.66], [-0.02, 10.16, 40.91], [2.37, 12.7, 40.82], [3.2, 14.07, 40.03], [1.53, 11.32, 40.03], [3.92, 11.35, 39.13], [0.81, 14.04, 39.13], [2.37, 10.16, 38.25], [-0.02, 12.7, 38.3], [3.46, 13.54, 37.42], [1.27, 11.85, 37.42], [1.28, 14.39, 36.53], [3.47, 11.0, 36.53], [2.37, 12.7, 35.7], [-0.02, 10.16, 35.65], [0.81, 11.51, 34.82], [3.92, 13.89, 34.82], [1.53, 13.89, 33.95], [3.2, 11.51, 33.95], [-0.02, 12.7, 33.08], [2.37, 10.16, 33.12], [1.07, 11.01, 32.26], [3.66, 14.39, 32.23], [3.66, 11.81, 31.37], [1.12, 13.57, 31.32], [4.72, 10.14, 30.52], [2.38, 12.65, 30.47], [3.38, 13.89, 29.62], [1.47, 11.34, 29.71], [3.8, 11.39, 28.72], [0.9, 14.26, 28.72], [2.27, 10.21, 27.89], [4.55, 12.97, 28.15], [3.46, 13.77, 27.04], [1.07, 12.03, 27.24], [1.34, 3.81, 44.31], [3.4, 1.32, 44.32], [-0.02, 2.56, 43.35], [2.37, 0.03, 43.63], [1.12, 0.93, 42.69], [3.62, 4.19, 42.69], [3.67, 1.71, 41.67], [1.07, 3.42, 41.66], [-0.02, 0.03, 40.91], [2.37, 2.56, 40.82], [3.2, 3.94, 40.03], [1.53, 1.19, 40.03], [3.92, 1.22, 39.13], [0.81, 3.91, 39.13], [2.37, 0.03, 38.25], [-0.02, 2.56, 38.3], [3.46, 3.4, 37.42], [1.27, 1.72, 37.42], [1.28, 4.26, 36.53], [3.47, 0.87, 36.53], [2.37, 2.56, 35.7], [-0.02, 0.03, 35.65], [0.81, 1.38, 34.82], [3.92, 3.75, 34.82], [1.53, 3.75, 33.95], [3.2, 1.38, 33.95], [-0.02, 2.56, 33.08], [2.37, 0.03, 33.12], [1.09, 0.89, 32.24], [3.66, 4.24, 32.26], [3.68, 1.74, 31.33], [1.08, 3.44, 31.39], [0.04, 0.07, 30.51], [2.37, 2.61, 30.49], [3.16, 4.0, 29.7], [1.56, 1.27, 29.66], [3.89, 1.27, 28.71], [0.81, 3.88, 28.83], [2.43, 0.19, 27.75], [0.04, 2.55, 27.87], [3.63, 3.62, 27.12], [1.18, 1.6, 26.98]], "largest_force_eV_per_A": 0.202}, "notes_on_the_results": {"warnings": ["TeO₂'s bare levels, and so the dipole, are those of its partly filled plane, and may be far from a real surface's. So may the line-up, where the crystals hardly bond.", "The joined cell has rearranged, moving an atom of O in TeO₂ by 2.2 Å, and another search could end elsewhere.", "The crystals have begun to react or mix, and the values include that. These atoms have lost at least half of their shortest bonds to their own crystal, and are bonded to the other: 2 O of TeO₂ (from Te to Hf)."]}, "run_times": ["structure search with the learned potential PET-MAD and D3 (222 atoms): 854 s on 16 vCPUs (AMD EPYC).", "r²SCAN+rVV10 potentials and edges of a bulk crystal in our DFT code, 2 runs (12 atoms): 5 to 6 s each on 16 vCPUs (AMD EPYC).", "HSE06 band edges of a bulk crystal in our DFT code, 2 runs (12 atoms): 10 to 11 s each on 16 vCPUs (AMD EPYC).", "r²SCAN+rVV10 relaxation of a slab in our DFT code, 3 runs (96 to 222 atoms): 124 to 2,196 s each on 16 vCPUs (Intel Xeon).", "r²SCAN+rVV10 single point of a slab in our DFT code, 3 runs (96 to 222 atoms): 85 to 733 s each on 16 vCPUs (Intel Xeon)."]}